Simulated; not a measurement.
{"subject": "Diffusion of Re along the Σ5 (210)[001] symmetric tilt boundary of Rh (fcc)", "series": ["Solutes and the host's own atoms diffusing along the Σ5 (210)[001] symmetric tilt boundary of Rh (fcc), in which the moving element changes", "Diffusion of Re along grain boundaries of Rh (fcc), in which the boundary changes", "Diffusion of Re along the Σ5 (210)[001] symmetric tilt boundary of metals, in which the host changes"], "method": "Plane-wave PAW r²SCAN, at a cutoff of 450 eV, with no spin–orbit coupling, zero-point energy, tunnelling or entropy. The periodic cell has 150 sites and one defect, 8.5 Å from its images. Its size is fixed, as are the atoms at its second boundary, 13.1 Å away. The perfect crystal's cell has 108 sites, and meshes that are about as dense. A learned potential proposed the defect's forms and the hops between them, some of several atoms at once, within about 4.5 Å of the boundary. An optimiser of ours then relaxed on r²SCAN's forces the forms that might be lowest, and the forms and saddles of the lowest routes, aiming at 0.03 eV/Å, on 5 k-points and with a Gaussian smearing of 0.25 eV. Those runs had no spin. It passed by those of the host's hops that the potential, corrected by the case's DFT results, put about 0.3 eV or more under their route's top. Hops in which atoms pass from site to site in a ring round the cell were left out. Each relaxed hop was traced from end to end, in steps that move no atom by more than about 1 Å, so a short one may have no points but its ends and its top. No frequencies were calculated. Each energy is a single point on 25 k-points, with a search for lower electronic states, extrapolated from a smearing of 0.15 eV. There the program solves a few k-points and interpolates to the rest, and the search's trials take a coarser mesh. The other methods are such single points on r²SCAN's deciding structures, on 25 k-points, scaled to their own volume of Rh: PBEsol (360 eV, lengths × 0.9943) and RPBE (360 eV, lengths × 1.0142). Lengths, charges and moments are r²SCAN's. A route is a chain of hops that carries Re on without end, at least partly along the named direction, and its migration barrier is its highest point over that defect's lowest form. A guest and its vacancy or extra atom travel together, within about half the cell's width, so routes on which they part are left out. Each activation energy counts from the lowest state in its own cell, so where the boundary binds the mover it can have a higher one than the crystal and still carry more. An activation energy adds the cost of forming that defect from the lowest state of Re in the same cell, with the host's atoms taken from or given to the perfect crystal.", "known_errors": "In random cases without a gap, a second search, twice as hard and on another potential, changed the easiest direction's value by 0.03 eV on average (2% of the mean value), and by over 0.1 eV in 4 of 32, and the other direction's by 0.02 eV on average (1% of the mean value), and by over 0.1 eV in 3 of 32. In tests, mostly of metals' grain boundaries, a new search in a cell of about twice the area changed the easiest direction's value by 0.15 eV on average (8% of the mean value), and by over 0.1 eV in 7 of 12, and the other direction's by 0.13 eV on average (6% of the mean value), and by over 0.1 eV in 3 of 11. One ordered boundary or interface at 0 K isn't a real one, which is more disordered and has many routes.", "lab_check": "This sort missed its lab check, of activation energies in metals. Differences between guests in one metal were off by 0.41 eV, or 148% of their measured size. Differences between metals' self-diffusion were off by 0.50 eV, or 54% of their measured size. Most guests' measurements are of the triple product, which includes segregation, and were compared with the route's top over the guest in the perfect crystal. The median of three of our higher-energy boundaries stood for a polycrystal. Each was taken in its easiest direction, though a real polycrystal needs the harder ones too.", "clean_boundary": {"method": "r²SCAN", "crystal": "fcc", "sigma": 5, "disorientation_deg": 36.87, "energy_J_m2": 1.457, "excess_volume_A": 0.38, "work_of_separation_J_m2": 4.15, "roomiest_hole_radius_A": 2.2, "roomiest_hole_radius_in_the_bulk_A": 1.9, "repeat_in_coincidence_cells": 1, "found_by": "A search of 1,798 trials on interatomic potentials, ranked by the learned PET-MAD, varied the grains' slide, the boundary's number of atoms and its repeat, at the crystal's composition. r²SCAN relaxed the lowest candidates, and this is the lowest of those that ended soundly, or the simplest that ties with it."}, "doubts": ["Some of these results are doubtful; see the notes after them."], "in_the_perfect_crystal": [{"defect": "Re on a site", "searched": {"PET-MAD": {"starts": 5, "forms": 1}, "r²SCAN": {"forms": 1}}, "forms": [{"form": "A", "Re": {"neighbours_A": {"Rh": [2.66, 2.66, 2.66, 2.66, 2.66, 2.66, 2.66, 2.66, 2.66, 2.66, 2.66, 2.66]}, "next_atom_beyond_those_A": 3.81, "Voronoi_volume_A3": 13.4, "from_the_nearest_Rh_site_A": 0.0, "Bader_charge_e": 0.66}, "over_the_lowest_form_eV": {"r²SCAN": 0.0}}], "lowest_form_over_the_lowest_state_of_Re_here_eV": {"r²SCAN": 0.0, "PBEsol": 0.0, "RPBE": 0.0}}, {"defect": "Re in place of Rh, with one Rh vacancy", "searched": {"PET-MAD": {"starts": 20, "forms": 6, "paths": 10}, "r²SCAN": {"forms": 5, "paths": 1}}, "forms": [{"form": "A", "Re": {"neighbours_A": {"Rh": [2.65, 2.65, 2.65, 2.65, 2.66, 2.67, 2.67, 2.68, 2.68, 2.68, 2.68, 2.7]}, "next_atom_beyond_those_A": 3.79, "Voronoi_volume_A3": 13.4, "from_the_nearest_Rh_site_A": 0.03, "Bader_charge_e": 0.67}, "emptiest_Rh_site_before_it_was_emptied": {"neighbours_A": {"Rh": [2.69, 2.69, 2.69, 2.69, 2.69, 2.69, 2.69, 2.69, 2.69, 2.69, 2.69, 2.69]}, "next_atom_beyond_those_A": 3.8, "Voronoi_volume_A3": 13.7}, "nearest_atom_to_that_site_now_A": 2.64, "Re_to_that_A": 5.34, "over_the_lowest_form_eV": {"r²SCAN": 0.0}}, {"form": "B", "Re": {"neighbours_A": {"Rh": [2.66, 2.66, 2.66, 2.66, 2.66, 2.66, 2.66, 2.67, 2.67, 2.67, 2.67, 2.67]}, "next_atom_beyond_those_A": 3.81, "Voronoi_volume_A3": 13.4, "from_the_nearest_Rh_site_A": 0.0, "Bader_charge_e": 0.66}, "emptiest_Rh_site_before_it_was_emptied": {"neighbours_A": {"Rh": [2.69, 2.69, 2.69, 2.69, 2.69, 2.69, 2.69, 2.69, 2.69, 2.69, 2.69, 2.69]}, "next_atom_beyond_those_A": 3.8, "Voronoi_volume_A3": 13.7}, "nearest_atom_to_that_site_now_A": 2.63, "Re_to_that_A": 7.11, "over_the_lowest_form_eV": {"r²SCAN": 0.03}}, {"form": "C", "Re": {"neighbours_A": {"Rh": [2.65, 2.65, 2.65, 2.65, 2.66, 2.66, 2.66, 2.66, 2.68, 2.68, 2.68, 2.68]}, "next_atom_beyond_those_A": 3.8, "Voronoi_volume_A3": 13.4, "from_the_nearest_Rh_site_A": 0.02, "Bader_charge_e": 0.64}, "emptiest_Rh_site_before_it_was_emptied": {"neighbours_A": {"Rh": [2.69, 2.69, 2.69, 2.69, 2.69, 2.69, 2.69, 2.69, 2.69, 2.69, 2.69, 2.69]}, "next_atom_beyond_those_A": 3.8, "Voronoi_volume_A3": 13.7}, "nearest_atom_to_that_site_now_A": 2.64, "Re_to_that_A": 3.78, "over_the_lowest_form_eV": {"r²SCAN": 0.07}}, {"form": "D", "Re": {"neighbours_A": {"Rh": [2.62, 2.62, 2.62, 2.62, 2.64, 2.66, 2.66, 2.67, 2.67, 2.67, 2.67]}, "next_atom_beyond_those_A": 3.77, "Voronoi_volume_A3": 14.1, "from_the_nearest_Rh_site_A": 0.01, "Bader_charge_e": 0.66}, "emptiest_Rh_site_before_it_was_emptied": {"neighbours_A": {"Rh": [2.69, 2.69, 2.69, 2.69, 2.69, 2.69, 2.69, 2.69, 2.69, 2.69, 2.69, 2.69]}, "next_atom_beyond_those_A": 3.8, "Voronoi_volume_A3": 13.7}, "nearest_atom_to_that_site_now_A": 2.61, "Re_to_that_A": 2.68, "over_the_lowest_form_eV": {"r²SCAN": 0.13}}], "lowest_form_over_the_lowest_state_of_Re_here_eV": {"r²SCAN": 1.76, "PBEsol": 1.99, "RPBE": 1.65}, "main_hops": [{"hop": 1, "between_forms": ["D", "D"], "atoms_that_move_A": [["Re", 2.67]], "Re_at_the_top": {"neighbours_A": {"Rh": [2.42, 2.42, 2.43, 2.43, 2.87, 2.87, 2.91, 2.91]}, "next_atom_beyond_those_A": 3.53, "Voronoi_volume_A3": 16.8, "Bader_charge_e": 0.69, "moment_muB": 0.84}, "top_over_its_two_ends_eV": {"r²SCAN": [2.55, 2.55]}, "top_over_the_lowest_form_eV": {"r²SCAN": 2.68}}], "lowest_route_in_any_direction": {"hops_in_a_repeat": 4, "repeat_A": 2.69, "highest_hop": 1, "migration_barrier_eV": {"r²SCAN": 2.68, "PBEsol": 2.84, "RPBE": 2.55}}}, {"defect": "Re as an interstitial, or on a site beside an interstitial Rh atom", "not_calculated": "The learned potential put this defect's forms, and any routes that it found, over 1 eV above another's."}], "at_the_boundary": [{"defect": "Re on a site", "searched": {"PET-MAD": {"starts": 27, "forms": 11}, "r²SCAN": {"forms": 5}}, "forms": [{"form": "A", "Re": {"height_A": 1.16, "neighbours_A": {"Rh": [2.35, 2.53, 2.53, 2.56, 2.56, 2.61, 2.61, 2.76, 2.77, 2.86]}, "next_atom_beyond_those_A": 3.62, "Voronoi_volume_A3": 13.7, "from_the_nearest_Rh_site_A": 0.02, "Bader_charge_e": 0.69}, "over_the_lowest_form_eV": {"r²SCAN": 0.0}}, {"form": "B", "Re": {"height_A": 1.24, "neighbours_A": {"Rh": [2.35, 2.53, 2.53, 2.57, 2.57, 2.6, 2.6, 2.8, 2.81, 2.81]}, "next_atom_beyond_those_A": 3.62, "Voronoi_volume_A3": 13.8, "from_the_nearest_Rh_site_A": 0.03, "Bader_charge_e": 0.69}, "over_the_lowest_form_eV": {"r²SCAN": 0.02}}, {"form": "C", "Re": {"height_A": 2.64, "neighbours_A": {"Rh": [2.56, 2.56, 2.66, 2.66, 2.66, 2.68, 2.69, 2.69, 2.7, 2.71, 2.71, 2.77]}, "next_atom_beyond_those_A": 3.72, "Voronoi_volume_A3": 13.4, "from_the_nearest_Rh_site_A": 0.06, "Bader_charge_e": 0.65}, "over_the_lowest_form_eV": {"r²SCAN": 0.06}}], "lowest_form_over_the_lowest_state_of_Re_here_eV": {"r²SCAN": 0.0, "PBEsol": 0.0, "RPBE": 0.0}}, {"defect": "Re in place of Rh, with one Rh vacancy", "searched": {"PET-MAD": {"starts": 252, "forms": 229, "paths": 426}, "r²SCAN": {"forms": 21, "paths": 11, "further_tops_looked_at": 11}}, "forms": [{"form": "A", "Re": {"height_A": 2.59, "neighbours_A": {"Rh": [2.55, 2.55, 2.66, 2.66, 2.68, 2.69, 2.69, 2.69, 2.71, 2.71, 2.72, 2.74]}, "next_atom_beyond_those_A": 3.8, "Voronoi_volume_A3": 13.4, "from_the_nearest_Rh_site_A": 0.1, "Bader_charge_e": 0.66}, "emptiest_Rh_site_before_it_was_emptied": {"height_A": 1.15, "neighbours_A": {"Rh": [2.37, 2.58, 2.58, 2.6, 2.6, 2.65, 2.65, 2.78, 2.78, 2.85]}, "next_atom_beyond_those_A": 3.63, "Voronoi_volume_A3": 14.3}, "nearest_atom_to_that_site_now_A": 2.08, "Re_to_that_A": 3.73, "over_the_lowest_form_eV": {"r²SCAN": 0.0}}, {"form": "B", "Re": {"height_A": 2.68, "neighbours_A": {"Rh": [2.55, 2.55, 2.66, 2.66, 2.68, 2.69, 2.69, 2.69, 2.71, 2.71, 2.73, 2.74]}, "next_atom_beyond_those_A": 3.8, "Voronoi_volume_A3": 13.4, "from_the_nearest_Rh_site_A": 0.1, "Bader_charge_e": 0.66}, "emptiest_Rh_site_before_it_was_emptied": {"height_A": 1.22, "neighbours_A": {"Rh": [2.37, 2.59, 2.59, 2.6, 2.61, 2.64, 2.64, 2.79, 2.83, 2.83]}, "next_atom_beyond_those_A": 3.64, "Voronoi_volume_A3": 14.4}, "nearest_atom_to_that_site_now_A": 2.08, "Re_to_that_A": 3.7, "over_the_lowest_form_eV": {"r²SCAN": 0.03}}, {"form": "C", "Re": {"height_A": 1.16, "neighbours_A": {"Rh": [2.34, 2.51, 2.53, 2.53, 2.54, 2.59, 2.62, 2.77, 2.77, 2.89]}, "next_atom_beyond_those_A": 3.6, "Voronoi_volume_A3": 13.6, "from_the_nearest_Rh_site_A": 0.03, "Bader_charge_e": 0.68}, "emptiest_Rh_site_before_it_was_emptied": {"height_A": 1.15, "neighbours_A": {"Rh": [2.37, 2.58, 2.58, 2.6, 2.6, 2.65, 2.65, 2.78, 2.78, 2.85]}, "next_atom_beyond_those_A": 3.63, "Voronoi_volume_A3": 14.3}, "nearest_atom_to_that_site_now_A": 2.09, "Re_to_that_A": 3.78, "over_the_lowest_form_eV": {"r²SCAN": 0.07}}, {"form": "D", "Re": {"height_A": 1.24, "neighbours_A": {"Rh": [2.34, 2.52, 2.52, 2.55, 2.57, 2.59, 2.62, 2.8, 2.81, 2.81]}, "next_atom_beyond_those_A": 3.6, "Voronoi_volume_A3": 13.7, "from_the_nearest_Rh_site_A": 0.03, "Bader_charge_e": 0.68}, "emptiest_Rh_site_before_it_was_emptied": {"height_A": 1.22, "neighbours_A": {"Rh": [2.37, 2.59, 2.59, 2.6, 2.61, 2.64, 2.64, 2.79, 2.83, 2.83]}, "next_atom_beyond_those_A": 3.64, "Voronoi_volume_A3": 14.4}, "nearest_atom_to_that_site_now_A": 2.08, "Re_to_that_A": 4.64, "over_the_lowest_form_eV": {"r²SCAN": 0.18}}, {"form": "E", "Re": {"height_A": 1.89, "neighbours_A": {"Rh": [2.59, 2.59, 2.59, 2.63, 2.67, 2.67, 2.69, 2.71, 2.71, 2.72, 2.72]}, "next_atom_beyond_those_A": 3.65, "Voronoi_volume_A3": 14.2, "from_the_nearest_Rh_site_A": 0.05, "Bader_charge_e": 0.65}, "emptiest_Rh_site_before_it_was_emptied": {"height_A": 1.15, "neighbours_A": {"Rh": [2.37, 2.58, 2.58, 2.6, 2.6, 2.65, 2.65, 2.78, 2.78, 2.85]}, "next_atom_beyond_those_A": 3.63, "Voronoi_volume_A3": 14.3}, "nearest_atom_to_that_site_now_A": 2.1, "Re_to_that_A": 5.43, "over_the_lowest_form_eV": {"r²SCAN": 0.35}}, {"form": "F", "Re": {"height_A": 1.83, "neighbours_A": {"Rh": [2.6, 2.6, 2.62, 2.62, 2.62, 2.66, 2.68, 2.68, 2.75, 2.75, 2.76]}, "next_atom_beyond_those_A": 3.59, "Voronoi_volume_A3": 14.2, "from_the_nearest_Rh_site_A": 0.09, "Bader_charge_e": 0.64}, "emptiest_Rh_site_before_it_was_emptied": {"height_A": 1.15, "neighbours_A": {"Rh": [2.37, 2.58, 2.58, 2.6, 2.6, 2.65, 2.65, 2.78, 2.78, 2.85]}, "next_atom_beyond_those_A": 3.63, "Voronoi_volume_A3": 14.3}, "nearest_atom_to_that_site_now_A": 2.12, "Re_to_that_A": 3.81, "over_the_lowest_form_eV": {"r²SCAN": 0.38}}, {"form": "G", "Re": {"height_A": 1.83, "neighbours_A": {"Rh": [2.59, 2.6, 2.64, 2.67, 2.68, 2.68, 2.68, 2.69, 2.69, 2.7, 2.75]}, "next_atom_beyond_those_A": 3.56, "Voronoi_volume_A3": 14.3, "from_the_nearest_Rh_site_A": 0.05, "Bader_charge_e": 0.64}, "emptiest_Rh_site_before_it_was_emptied": {"height_A": 1.15, "neighbours_A": {"Rh": [2.37, 2.58, 2.58, 2.6, 2.6, 2.65, 2.65, 2.78, 2.78, 2.85]}, "next_atom_beyond_those_A": 3.63, "Voronoi_volume_A3": 14.3}, "nearest_atom_to_that_site_now_A": 2.11, "Re_to_that_A": 3.97, "over_the_lowest_form_eV": {"r²SCAN": 0.39}}, {"form": "H", "Re": {"height_A": 1.9, "neighbours_A": {"Rh": [2.6, 2.6, 2.61, 2.62, 2.63, 2.64, 2.65, 2.67, 2.71, 2.72]}, "next_atom_beyond_those_A": 3.62, "Voronoi_volume_A3": 15.2, "from_the_nearest_Rh_site_A": 0.04, "Bader_charge_e": 0.65}, "emptiest_Rh_site_before_it_was_emptied": {"height_A": 1.22, "neighbours_A": {"Rh": [2.37, 2.59, 2.59, 2.6, 2.61, 2.64, 2.64, 2.79, 2.83, 2.83]}, "next_atom_beyond_those_A": 3.64, "Voronoi_volume_A3": 14.4}, "nearest_atom_to_that_site_now_A": 2.1, "Re_to_that_A": 2.67, "over_the_lowest_form_eV": {"r²SCAN": 0.48}}, {"form": "I", "Re": {"height_A": 1.26, "neighbours_A": {"Rh": [2.35, 2.49, 2.5, 2.53, 2.57, 2.59, 2.71, 2.8, 2.8]}, "next_atom_beyond_those_A": 3.58, "Voronoi_volume_A3": 15.1, "from_the_nearest_Rh_site_A": 0.08, "Bader_charge_e": 0.69}, "emptiest_Rh_site_before_it_was_emptied": {"height_A": 1.87, "neighbours_A": {"Rh": [2.61, 2.64, 2.64, 2.7, 2.71, 2.71, 2.73, 2.74, 2.74, 2.76, 2.76]}, "next_atom_beyond_those_A": 3.66, "Voronoi_volume_A3": 15.0}, "nearest_atom_to_that_site_now_A": 2.43, "Re_to_that_A": 2.7, "over_the_lowest_form_eV": {"r²SCAN": 0.81}}, {"form": "J", "Re": {"height_A": 1.89, "neighbours_A": {"Rh": [2.58, 2.6, 2.61, 2.64, 2.66, 2.68, 2.69, 2.7, 2.7, 2.71, 2.73]}, "next_atom_beyond_those_A": 3.67, "Voronoi_volume_A3": 14.2, "from_the_nearest_Rh_site_A": 0.05, "Bader_charge_e": 0.65}, "emptiest_Rh_site_before_it_was_emptied": {"height_A": 1.79, "neighbours_A": {"Rh": [2.6, 2.65, 2.65, 2.71, 2.71, 2.71, 2.73, 2.74, 2.74, 2.77, 2.77]}, "next_atom_beyond_those_A": 3.66, "Voronoi_volume_A3": 15.0}, "nearest_atom_to_that_site_now_A": 2.46, "Re_to_that_A": 5.3, "over_the_lowest_form_eV": {"r²SCAN": 0.91}}, {"form": "K", "Re": {"height_A": 1.89, "neighbours_A": {"Rh": [2.59, 2.59, 2.6, 2.64, 2.66, 2.66, 2.71, 2.71, 2.72, 2.72, 2.72]}, "next_atom_beyond_those_A": 3.82, "Voronoi_volume_A3": 14.4, "from_the_nearest_Rh_site_A": 0.06, "Bader_charge_e": 0.64}, "emptiest_Rh_site_before_it_was_emptied": {"height_A": 1.79, "neighbours_A": {"Rh": [2.6, 2.65, 2.65, 2.71, 2.71, 2.71, 2.73, 2.74, 2.74, 2.77, 2.77]}, "next_atom_beyond_those_A": 3.66, "Voronoi_volume_A3": 15.0}, "nearest_atom_to_that_site_now_A": 2.48, "Re_to_that_A": 3.68, "over_the_lowest_form_eV": {"r²SCAN": 0.92}}], "lowest_form_over_the_lowest_state_of_Re_here_eV": {"r²SCAN": 1.11, "PBEsol": 1.17, "RPBE": 0.99}, "main_hops": [{"hop": 1, "between_forms": ["D", "G"], "atoms_that_move_A": [["Re", 2.66], ["Rh", 2.63], ["Rh", 2.06]], "Re_at_the_top": {"height_A": 1.16, "neighbours_A": {"Rh": [2.4, 2.43, 2.48, 2.52, 2.59, 2.62, 2.66]}, "next_atom_beyond_those_A": 3.09, "Voronoi_volume_A3": 14.9, "Bader_charge_e": 0.7}, "top_over_its_two_ends_eV": {"r²SCAN": [1.17, 0.96]}, "top_over_the_lowest_form_eV": {"r²SCAN": 1.35}}, {"hop": 2, "between_forms": ["D", "F"], "atoms_that_move_A": [["Rh", 2.53], ["Re", 2.49], ["Rh", 2.07]], "Re_at_the_top": {"height_A": 1.19, "neighbours_A": {"Rh": [2.38, 2.44, 2.45, 2.45, 2.47, 2.54]}, "next_atom_beyond_those_A": 3.02, "Voronoi_volume_A3": 15.0, "Bader_charge_e": 0.71}, "top_over_its_two_ends_eV": {"r²SCAN": [1.19, 0.99]}, "top_over_the_lowest_form_eV": {"r²SCAN": 1.37}}, {"hop": 3, "between_forms": ["K", "G"], "atoms_that_move_A": [["Rh", 2.63]], "Rh_at_the_top": {"height_A": 1.16, "neighbours_A": {"Rh": [2.44, 2.49, 2.52, 2.59, 2.73, 2.77]}, "next_atom_beyond_those_A": 3.17, "Voronoi_volume_A3": 17.7, "Bader_charge_e": 0.04}, "top_over_its_two_ends_eV": {"r²SCAN": [0.49, 1.02]}, "top_over_the_lowest_form_eV": {"r²SCAN": 1.41}}, {"hop": 4, "between_forms": ["I", "H"], "atoms_that_move_A": [["Re", 2.73]], "Re_at_the_top": {"height_A": 1.15, "neighbours_A": {"Rh": [2.37, 2.45, 2.52, 2.52, 2.54, 2.73, 2.89]}, "next_atom_beyond_those_A": 3.23, "Voronoi_volume_A3": 16.0, "Bader_charge_e": 0.68}, "top_over_its_two_ends_eV": {"r²SCAN": [0.77, 1.09]}, "top_over_the_lowest_form_eV": {"r²SCAN": 1.57}}, {"hop": 5, "between_forms": ["J", "E"], "atoms_that_move_A": [["Rh", 2.43]], "Rh_at_the_top": {"height_A": 1.3, "neighbours_A": {"Rh": [2.46, 2.47, 2.55, 2.56, 2.59]}, "next_atom_beyond_those_A": 2.98, "Voronoi_volume_A3": 17.8, "Bader_charge_e": 0.02}, "top_over_its_two_ends_eV": {"r²SCAN": [0.74, 1.3]}, "top_over_the_lowest_form_eV": {"r²SCAN": 1.65}}], "lowest_route_along_[001]": {"highest_hop": 3, "migration_barrier_eV": {"r²SCAN": 1.41, "PBEsol": 1.5, "RPBE": 1.3}}, "lowest_route_along_[1-20]": {"hops_in_a_repeat": 12, "repeat_A": {"[001]": 1.9, "[1-20]": 4.25}, "highest_hop": 5, "migration_barrier_eV": {"r²SCAN": 1.65, "PBEsol": 1.75, "RPBE": 1.51}}}, {"defect": "Re as an interstitial, or on a site beside an interstitial Rh atom", "searched": {"PET-MAD": {"starts": 160, "forms": 38, "paths": 541}, "r²SCAN": {"forms": 8, "paths": 4, "further_tops_looked_at": 4}}, "forms": [{"form": "A", "Re": {"height_A": 1.24, "neighbours_A": {"Rh": [2.39, 2.57, 2.57, 2.57, 2.58, 2.6, 2.6, 2.64, 2.78, 2.79]}, "next_atom_beyond_those_A": 3.71, "Voronoi_volume_A3": 13.8, "from_the_nearest_Rh_site_A": 0.04, "Bader_charge_e": 0.69}, "Rh_atom_farthest_off_a_site": {"height_A": 0.11, "neighbours_A": {"Rh": [2.37, 2.39, 2.49, 2.49, 2.51, 2.52, 2.59, 2.73, 2.73]}, "next_atom_beyond_those_A": 3.01, "Voronoi_volume_A3": 12.7, "from_the_nearest_Rh_site_A": 2.06}, "Re_to_that_A": 3.8, "host_atoms_well_off_their_sites": 1, "over_the_lowest_form_eV": {"r²SCAN": 0.0}}, {"form": "B", "Re": {"height_A": 1.26, "neighbours_A": {"Rh": [2.38, 2.54, 2.54, 2.57, 2.58, 2.59, 2.61, 2.71, 2.77, 2.81]}, "next_atom_beyond_those_A": 3.66, "Voronoi_volume_A3": 13.8, "from_the_nearest_Rh_site_A": 0.06, "Bader_charge_e": 0.68}, "Rh_atom_farthest_off_a_site": {"height_A": 0.05, "neighbours_A": {"Rh": [2.36, 2.37, 2.49, 2.49, 2.5, 2.51, 2.58, 2.68, 2.71]}, "next_atom_beyond_those_A": 3.15, "Voronoi_volume_A3": 12.6, "from_the_nearest_Rh_site_A": 2.07}, "Re_to_that_A": 5.28, "host_atoms_well_off_their_sites": 1, "over_the_lowest_form_eV": {"r²SCAN": 0.01}}, {"form": "C", "Re": {"height_A": 2.7, "neighbours_A": {"Rh": [2.57, 2.58, 2.58, 2.66, 2.67, 2.68, 2.68, 2.68, 2.68, 2.7, 2.73, 2.81]}, "next_atom_beyond_those_A": 3.76, "Voronoi_volume_A3": 13.4, "from_the_nearest_Rh_site_A": 0.03, "Bader_charge_e": 0.66}, "Rh_atom_farthest_off_a_site": {"height_A": 0.09, "neighbours_A": {"Rh": [2.37, 2.39, 2.48, 2.49, 2.51, 2.52, 2.56, 2.69, 2.72]}, "next_atom_beyond_those_A": 3.05, "Voronoi_volume_A3": 12.5, "from_the_nearest_Rh_site_A": 2.07}, "Re_to_that_A": 4.33, "host_atoms_well_off_their_sites": 1, "over_the_lowest_form_eV": {"r²SCAN": 0.01}}, {"form": "D", "Re": {"height_A": 1.23, "neighbours_A": {"Rh": [2.42, 2.48, 2.49, 2.5, 2.58, 2.63, 2.63, 2.64, 2.77, 2.98, 3.12]}, "next_atom_beyond_those_A": 3.6, "Voronoi_volume_A3": 13.5, "from_the_nearest_Rh_site_A": 0.21, "Bader_charge_e": 0.7}, "Rh_atom_farthest_off_a_site": {"height_A": 0.12, "neighbours_A": {"Rh": [2.37, 2.4, 2.48, 2.52, 2.55, 2.57, 2.71, 2.72, 2.93], "Re": [2.49]}, "next_atom_beyond_those_A": 3.27, "Voronoi_volume_A3": 12.6, "from_the_nearest_Rh_site_A": 2.05}, "Re_to_that_A": 2.49, "host_atoms_well_off_their_sites": 1, "over_the_lowest_form_eV": {"r²SCAN": 0.07}}, {"form": "E", "Re": {"height_A": 0.2, "neighbours_A": {"Rh": [2.32, 2.4, 2.47, 2.47, 2.47, 2.53, 2.53, 2.7, 2.71, 2.87]}, "next_atom_beyond_those_A": 3.35, "Voronoi_volume_A3": 12.2, "from_the_nearest_Rh_site_A": 2.01, "Bader_charge_e": 0.68}, "over_the_lowest_form_eV": {"r²SCAN": 0.17}}, {"form": "F", "Re": {"height_A": 0.04, "neighbours_A": {"Rh": [2.66, 2.68, 2.7, 2.71, 2.76, 2.76, 2.77, 2.82, 2.9, 2.91, 2.98, 3.02, 3.03]}, "next_atom_beyond_those_A": 3.72, "Voronoi_volume_A3": 15.8, "from_the_nearest_Rh_site_A": 0.16, "Bader_charge_e": 0.54}, "Rh_atom_farthest_off_a_site": {"height_A": 0.1, "neighbours_A": {"Rh": [2.37, 2.4, 2.47, 2.48, 2.49, 2.53, 2.56, 2.71], "Re": [2.68]}, "next_atom_beyond_those_A": 3.01, "Voronoi_volume_A3": 12.5, "from_the_nearest_Rh_site_A": 2.07}, "Re_to_that_A": 2.68, "host_atoms_well_off_their_sites": 1, "over_the_lowest_form_eV": {"r²SCAN": 0.92}}], "lowest_form_over_the_lowest_state_of_Re_here_eV": {"r²SCAN": 1.22, "PBEsol": 1.27, "RPBE": 1.09}, "main_hops": [{"hop": 1, "between_forms": ["D", "E"], "atoms_that_move_A": [["Rh", 2.07], ["Re", 2.06]], "Re_at_the_top": {"height_A": 0.6, "neighbours_A": {"Rh": [2.34, 2.43, 2.44, 2.45, 2.52, 2.66, 2.68, 2.69]}, "next_atom_beyond_those_A": 3.09, "Voronoi_volume_A3": 13.5, "Bader_charge_e": 0.68}, "top_over_its_two_ends_eV": {"r²SCAN": [0.96, 0.86]}, "top_over_the_lowest_form_eV": {"r²SCAN": 1.03}}, {"hop": 2, "between_forms": ["E", "F"], "atoms_that_move_A": [["Rh", 2.67], ["Re", 2.59]], "Re_at_the_top": {"height_A": 0.05, "neighbours_A": {"Rh": [2.36, 2.45, 2.46, 2.5, 2.51]}, "next_atom_beyond_those_A": 2.89, "Voronoi_volume_A3": 15.1, "Bader_charge_e": 0.69}, "top_over_its_two_ends_eV": {"r²SCAN": [1.2, 0.45]}, "top_over_the_lowest_form_eV": {"r²SCAN": 1.37}}, {"hop": 3, "between_forms": ["F", "E"], "atoms_that_move_A": [["Rh", 2.61], ["Re", 2.45]], "Re_at_the_top": {"height_A": 0.05, "neighbours_A": {"Rh": [2.32, 2.46, 2.47, 2.56, 2.56, 2.71, 2.73, 2.94, 2.96]}, "next_atom_beyond_those_A": 3.08, "Voronoi_volume_A3": 14.3, "Bader_charge_e": 0.66}, "top_over_its_two_ends_eV": {"r²SCAN": [0.49, 1.24]}, "top_over_the_lowest_form_eV": {"r²SCAN": 1.41}}], "lowest_route_along_[001]": {"hops_in_a_repeat": 3, "repeat_A": {"[001]": 3.8, "[1-20]": 0.0}, "highest_hop": 1, "migration_barrier_eV": {"r²SCAN": 1.03, "PBEsol": 1.11, "RPBE": 0.96}}, "lowest_route_along_[1-20]": {"hops_in_a_repeat": 2, "repeat_A": {"[001]": 1.9, "[1-20]": 4.25}, "highest_hop": 3, "migration_barrier_eV": {"r²SCAN": 1.41, "PBEsol": 1.46, "RPBE": 1.29}}}], "result": {"in the perfect crystal": {"carried_in_r²SCAN_by": "Re in place of Rh, with one Rh vacancy", "activation_energy_eV": {"r²SCAN": 4.43, "PBEsol": 4.83, "RPBE": 4.2}}, "along [001]": {"carried_in_r²SCAN_by": "Re as an interstitial, or on a site beside an interstitial Rh atom", "activation_energy_eV": {"r²SCAN": 2.25, "PBEsol": 2.38, "RPBE": 2.05}}, "along [1-20]": {"carried_in_r²SCAN_by": "Re as an interstitial, or on a site beside an interstitial Rh atom", "activation_energy_eV": {"r²SCAN": 2.63, "PBEsol": 2.73, "RPBE": 2.38}}, "segregation_energy_eV_negative_if_bound": {"r²SCAN": -0.1, "PBEsol": -0.07, "RPBE": -0.09}, "easiest_top_over_the_lowest_state_in_the_perfect_crystal_eV": {"r²SCAN": 2.14, "PBEsol": 2.31, "RPBE": 1.96}, "easiest_direction_less_the_perfect_crystal_eV": {"r²SCAN": -2.18, "PBEsol": -2.44, "RPBE": -2.15}, "agreement": "The methods agree on the sign. In r²SCAN, PBEsol and RPBE the activation energy is lower along the boundary. They span 0.29 eV, or 12% of the largest.", "with_the_segregation_energy_counted": {"about": "That difference plus the segregation energy is the change in the activation energy of the flux of Re, while it's dilute and in equilibrium with the perfect crystal. A strongly bound one soon fills its sites, and then gains less.", "easiest_direction_less_the_perfect_crystal_eV": {"r²SCAN": -2.29, "PBEsol": -2.52, "RPBE": -2.24}, "agreement": "The methods agree on the sign. In r²SCAN, PBEsol and RPBE that flux has a lower activation energy along the boundary. They span 0.28 eV, or 11% of the largest."}, "log10_rates": {"about": "The common logarithm of (kT/h) exp(−E/kT), per second, with that activation energy as E. The prefactor is assumed, and entropies and correlation are left out, so it may be off by a few powers of ten.", "at_100_C": {"easiest direction": {"r²SCAN": -17.5, "PBEsol": -19.3, "RPBE": -14.8, "spread": 4.5}, "perfect crystal": {"r²SCAN": -46.9, "PBEsol": -52.3, "RPBE": -43.8, "spread": 8.5}}, "at_400_C": {"easiest direction": {"r²SCAN": -3.7, "PBEsol": -4.7, "RPBE": -2.2, "spread": 2.5}, "perfect crystal": {"r²SCAN": -20.0, "PBEsol": -23.0, "RPBE": -18.3, "spread": 4.7}}}}, "structures": {"of": "Re as an interstitial, or on a site beside an interstitial Rh atom, at the boundary, relaxed in r²SCAN", "cell_A": [[9.5016, -4.2492, 0.0], [0.0, 8.4984, 0.0], [0.0, 0.0, 26.248]], "boundary_at_z_A": 13.12, "symbols": "Rh Rh Rh Rh Rh Rh Rh Rh Rh Rh Rh Rh Rh Rh Rh Rh Rh Rh Rh Rh Rh Rh Rh Rh Rh Rh Rh Rh Rh Rh Rh Rh Rh Rh Rh Rh Rh Rh Rh Rh Rh Rh Rh Rh Rh Rh Rh Rh Rh Rh Rh Rh Rh Rh Rh Rh Rh Rh Rh Rh Rh Rh Rh Rh Rh Rh Rh Rh Rh Rh Rh Rh Rh Rh Rh Rh Rh Rh Rh Rh Rh Rh Rh Rh Rh Rh Rh Rh Rh Rh Rh Rh Rh Rh Rh Rh Rh Rh Rh Rh Rh Rh Rh Rh Rh Rh Rh Rh Rh Rh Rh Rh Rh Rh Rh Rh Rh Rh Rh Rh Rh Rh Rh Rh Rh Rh Rh Rh Rh Rh Rh Rh Rh Rh Rh Rh Rh Rh Rh Rh Rh Rh Rh Rh Rh Rh Rh Rh Rh Rh Re", "lowest_form_A": [[0.95, 2.61, 1.15], [2.85, 0.88, 1.79], [2.85, 0.83, 24.38], [0.95, 2.54, 25.02], [0.95, 0.02, 26.21], [4.75, 2.61, 1.15], [6.65, 0.88, 1.79], [6.65, 0.83, 24.38], [4.75, 2.54, 25.02], [4.75, 0.02, 26.21], [2.85, 6.86, 1.15], [4.75, 5.13, 1.79], [4.75, 5.08, 24.38], [2.85, 6.79, 25.02], [2.85, 4.27, 26.21], [8.55, 2.61, 1.15], [10.45, 0.88, 1.79], [10.45, 0.83, 24.38], [8.55, 2.54, 25.02], [8.55, 0.02, 26.21], [6.65, 6.86, 1.15], [8.55, 5.13, 1.79], [8.55, 5.08, 24.38], [6.65, 6.79, 25.02], [6.65, 4.27, 26.21], [-0.95, 3.44, 2.68], [0.95, 1.72, 3.57], [2.85, 0.04, 4.36], [-0.95, 2.59, 5.23], [0.95, 0.9, 6.11], [0.94, 3.47, 6.88], [2.86, 1.77, 7.76], [0.94, 0.07, 8.65], [0.96, 2.64, 9.42], [-0.95, 3.58, 10.99], [-0.95, 2.36, 13.02], [0.97, 4.29, 12.98], [1.03, 1.52, 14.32], [-0.95, 3.35, 15.19], [2.89, 0.74, 15.88], [0.96, 2.48, 16.76], [-0.95, 4.2, 17.61], [2.85, 1.63, 18.41], [0.95, 3.34, 19.29], [0.95, 0.78, 20.07], [-0.95, 2.48, 20.94], [0.95, 4.19, 21.82], [0.95, 1.63, 22.6], [-0.95, 3.36, 23.49], [2.85, 3.44, 2.68], [4.75, 1.72, 3.56], [6.65, 0.04, 4.36], [2.85, 2.59, 5.23], [4.76, 0.9, 6.09], [4.76, 3.47, 6.89], [6.66, 1.78, 7.76], [4.75, 0.06, 8.59], [4.77, 2.63, 9.43], [6.66, 0.95, 10.33], [2.89, 3.48, 11.18], [4.72, 1.75, 11.9], [4.73, 4.21, 13.12], [4.76, 1.57, 14.29], [2.85, 3.3, 14.96], [6.64, 0.76, 15.86], [4.75, 2.48, 16.74], [2.84, 4.17, 17.56], [6.65, 1.64, 18.41], [4.75, 3.34, 19.28], [4.76, 0.78, 20.07], [2.85, 2.48, 20.94], [4.75, 4.19, 21.8], [4.75, 1.63, 22.6], [2.85, 3.37, 23.49], [0.95, 7.69, 2.68], [2.85, 5.97, 3.56], [4.75, 4.29, 4.36], [0.95, 6.85, 5.22], [2.84, 5.15, 6.09], [2.84, 7.72, 6.89], [4.74, 6.02, 7.76], [2.85, 4.31, 8.59], [2.83, 6.88, 9.43], [4.71, 5.16, 10.25], [0.93, 7.69, 11.29], [2.88, 6.0, 11.9], [2.87, 8.46, 13.12], [2.84, 5.82, 14.29], [0.97, 7.53, 14.98], [4.72, 5.0, 15.88], [2.85, 6.72, 16.74], [0.95, 8.42, 17.54], [4.75, 5.88, 18.41], [2.85, 7.58, 19.28], [2.85, 5.03, 20.07], [0.95, 6.74, 20.95], [2.85, 8.44, 21.8], [2.85, 5.88, 22.6], [0.95, 7.62, 23.49], [6.65, 3.44, 2.68], [8.55, 1.72, 3.55], [10.45, 0.04, 4.36], [6.65, 2.6, 5.22], [8.55, 0.92, 6.06], [8.55, 3.47, 6.88], [10.44, 1.78, 7.76], [8.55, 0.1, 8.56], [8.55, 2.66, 9.47], [10.44, 0.95, 10.33], [6.67, 3.44, 11.3], [1.18, 1.73, 11.89], [8.55, 4.02, 13.2], [8.55, 1.54, 14.26], [6.63, 3.28, 14.98], [10.46, 0.76, 15.87], [8.55, 2.48, 16.74], [6.65, 4.17, 17.54], [10.45, 1.64, 18.41], [8.55, 3.33, 19.28], [8.55, 0.79, 20.11], [6.65, 2.49, 20.95], [8.55, 4.19, 21.8], [8.55, 1.64, 22.61], [6.65, 3.37, 23.49], [4.75, 7.69, 2.68], [6.65, 5.97, 3.57], [8.55, 4.29, 4.36], [4.75, 6.84, 5.23], [6.65, 5.15, 6.11], [6.66, 7.72, 6.88], [8.55, 6.01, 7.79], [6.66, 4.32, 8.65], [6.64, 6.89, 9.42], [8.55, 5.15, 10.38], [4.71, 7.73, 11.18], [6.42, 5.97, 11.89], [6.63, 8.54, 12.98], [6.57, 5.77, 14.32], [4.75, 7.55, 14.96], [8.55, 4.98, 15.86], [6.64, 6.73, 16.76], [4.76, 8.42, 17.56], [8.55, 5.88, 18.41], [6.66, 7.59, 19.29], [6.65, 5.03, 20.07], [4.75, 6.73, 20.94], [6.65, 8.44, 21.81], [6.65, 5.88, 22.6], [4.75, 7.62, 23.49], [2.89, 0.92, 10.25], [8.55, 1.74, 11.88]], "top_of_the_easiest_route_A": [[0.95, 2.61, 1.15], [2.85, 0.88, 1.79], [2.85, 0.83, 24.38], [0.95, 2.54, 25.02], [0.95, 0.02, 26.21], [4.75, 2.61, 1.15], [6.65, 0.88, 1.79], [6.65, 0.83, 24.38], [4.75, 2.54, 25.02], [4.75, 0.02, 26.21], [2.85, 6.86, 1.15], [4.75, 5.13, 1.79], [4.75, 5.08, 24.38], [2.85, 6.79, 25.02], [2.85, 4.27, 26.21], [8.55, 2.61, 1.15], [10.45, 0.88, 1.79], [10.45, 0.83, 24.38], [8.55, 2.54, 25.02], [8.55, 0.02, 26.21], [6.65, 6.86, 1.15], [8.55, 5.13, 1.79], [8.55, 5.08, 24.38], [6.65, 6.79, 25.02], [6.65, 4.27, 26.21], [-0.95, 3.46, 2.68], [0.95, 1.75, 3.57], [2.85, 0.08, 4.36], [-0.96, 2.64, 5.23], [0.95, 0.96, 6.12], [0.94, 3.53, 6.91], [2.84, 1.85, 7.79], [0.94, 0.17, 8.68], [0.93, 2.72, 9.51], [-1.06, 3.68, 11.08], [-0.22, 1.92, 12.46], [1.01, 4.35, 13.0], [0.98, 1.34, 14.52], [-0.91, 3.17, 14.88], [2.93, 0.64, 15.93], [0.95, 2.41, 16.79], [-0.94, 4.09, 17.53], [2.86, 1.57, 18.43], [0.96, 3.28, 19.28], [0.96, 0.73, 20.07], [-0.94, 2.45, 20.95], [0.95, 4.16, 21.81], [0.95, 1.61, 22.61], [-0.95, 3.35, 23.49], [2.85, 3.46, 2.68], [4.75, 1.75, 3.57], [6.65, 0.08, 4.36], [2.84, 2.64, 5.23], [4.74, 0.96, 6.1], [4.74, 3.53, 6.88], [6.65, 1.85, 7.76], [4.75, 0.16, 8.62], [4.75, 2.74, 9.42], [6.61, 1.03, 10.28], [2.91, 3.72, 11.1], [4.82, 1.86, 11.92], [4.78, 4.27, 13.11], [4.76, 1.47, 14.3], [2.84, 3.18, 14.82], [6.66, 0.67, 15.86], [4.74, 2.4, 16.74], [2.86, 4.09, 17.54], [6.66, 1.56, 18.41], [4.75, 3.28, 19.28], [4.76, 0.72, 20.08], [2.85, 2.45, 20.95], [4.75, 4.16, 21.81], [4.75, 1.61, 22.6], [2.85, 3.35, 23.49], [0.95, 7.71, 2.68], [2.84, 6.0, 3.56], [4.75, 4.33, 4.36], [0.95, 6.89, 5.22], [2.84, 5.22, 6.08], [2.84, 7.78, 6.9], [4.74, 6.1, 7.76], [2.84, 4.41, 8.59], [2.84, 6.99, 9.45], [4.78, 5.29, 10.29], [0.92, 7.94, 11.37], [2.84, 6.14, 11.91], [2.93, 8.28, 13.31], [2.88, 5.73, 14.31], [0.95, 7.37, 15.03], [4.76, 4.92, 15.85], [2.87, 6.64, 16.74], [0.95, 8.34, 17.56], [4.76, 5.81, 18.41], [2.86, 7.52, 19.28], [2.86, 4.98, 20.08], [0.95, 6.69, 20.94], [2.85, 8.41, 21.81], [2.85, 5.86, 22.6], [0.95, 7.6, 23.48], [6.65, 3.46, 2.68], [8.55, 1.75, 3.56], [10.44, 0.07, 4.38], [6.65, 2.64, 5.22], [8.55, 0.97, 6.09], [8.55, 3.53, 6.9], [10.45, 1.86, 7.77], [8.55, 0.17, 8.61], [8.56, 2.73, 9.45], [10.44, 1.04, 10.32], [6.66, 3.57, 11.25], [8.53, 1.84, 11.9], [8.47, 3.95, 13.32], [8.55, 1.46, 14.31], [6.61, 3.21, 14.98], [10.47, 0.64, 15.84], [8.55, 2.39, 16.74], [6.63, 4.08, 17.57], [10.46, 1.56, 18.4], [8.56, 3.28, 19.28], [8.56, 0.73, 20.07], [6.65, 2.44, 20.94], [8.55, 4.16, 21.81], [8.56, 1.61, 22.6], [6.65, 3.35, 23.48], [4.75, 7.71, 2.68], [6.65, 6.0, 3.57], [8.55, 4.33, 4.36], [4.74, 6.89, 5.22], [6.64, 5.21, 6.1], [6.65, 7.78, 6.88], [8.55, 6.09, 7.78], [6.63, 4.4, 8.62], [6.63, 6.99, 9.41], [8.5, 5.24, 10.25], [4.74, 7.81, 11.24], [6.58, 6.12, 11.91], [6.64, 8.51, 13.12], [6.67, 5.72, 14.28], [4.8, 7.46, 14.98], [8.48, 4.89, 15.91], [6.68, 6.65, 16.73], [4.79, 8.33, 17.57], [8.56, 5.82, 18.43], [6.67, 7.52, 19.28], [6.66, 4.97, 20.07], [4.76, 6.69, 20.94], [6.66, 8.41, 21.81], [6.65, 5.86, 22.6], [4.75, 7.6, 23.48], [2.84, 0.99, 10.31], [2.22, 1.99, 12.53]]}, "notes_on_the_results": {"doubts": ["For Re in place of Rh, with one Rh vacancy, in the perfect crystal: the final single point at its highest point in any direction is magnetic, which lowers it by 0.09 eV in r²SCAN, and it wasn't relaxed in that state."]}, "run_times": ["search for forms and paths on the learned potential PET-MAD, 24 runs (107 to 151 atoms): 2 to 2,133 s each on 8 vCPUs (AMD EPYC, AMD EPYC 9755, Intel Xeon).", "search for forms and paths on the learned potential PET-MAD, 4 runs (149 to 151 atoms): 36 to 3,330 s each on 16 vCPUs (AMD EPYC, AMD EPYC 9755, Intel Xeon).", "force constants on the learned potential PET-MAD, from which DFT's optimiser starts, 22 runs (149 to 151 atoms): 43 to 296 s each on 8 vCPUs (AMD EPYC, AMD EPYC 9755, Intel Xeon).", "r²SCAN relaxations of forms, paths and saddles in the DFT code, 28 runs (149 to 151 atoms): 10 to 132 s each on one H100.", "r²SCAN single point, with a search for lower electronic states, in the DFT code, 34 runs (107 to 151 atoms): 35 to 74 s each on one H100.", "PBEsol stresses of the perfect crystal, for its lattice, in the DFT code (1 atoms): 6 s on 16 vCPUs (AMD EPYC).", "PBEsol single point, with a search for lower electronic states, in the DFT code, 12 runs (149 to 151 atoms): 27 to 40 s each on one H100.", "RPBE stresses of the perfect crystal, for its lattice, in the DFT code (1 atoms): 5 s on 16 vCPUs (AMD EPYC).", "RPBE single point, with a search for lower electronic states, in the DFT code, 12 runs (149 to 151 atoms): 28 to 37 s each on one H100.", "r²SCAN single point, with a search for lower electronic states, in the DFT code, 2 runs (108 to 150 atoms): 39 to 61 s each on one H200.", "PBEsol single point, with a search for lower electronic states, in the DFT code (150 atoms): 33 s on one H200.", "RPBE single point, with a search for lower electronic states, in the DFT code (150 atoms): 27 s on one H200.", "r²SCAN relaxations of forms, paths and saddles in the DFT code, 6 runs (107 to 108 atoms): 239 to 675 s each on 8 vCPUs (AMD EPYC 9755, Intel Xeon 6975P-C).", "PBEsol single point, with a search for lower electronic states, in the DFT code, 5 runs (107 to 108 atoms): 139 to 515 s each on 8 vCPUs (AMD EPYC, AMD EPYC 9755).", "RPBE single point, with a search for lower electronic states, in the DFT code, 5 runs (107 to 108 atoms): 259 to 750 s each on 8 vCPUs (AMD EPYC, AMD EPYC 9755)."]}